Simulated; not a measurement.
{"material": "F-43m GaP(110) on R-3c Ga₂O₃(01-12)", "family": "junctions of semiconductors and insulators", "design": {"substrate": "Ga2O3 R-3c", "film": "GaP", "fit": 1}, "method": "One abrupt interface between two stoichiometric slabs in vacuum, at 0 K, with the film strained to the substrate. Indices are on the axes of each space group's standard setting. Each crystal was relaxed beforehand in r²SCAN+rVV10 in VASP. The learned potential PET-MAD ranked its faces and endings, and with D3 chose the arrangement, and but for magnetic metals and some other magnets set the film's thinning and inner displacements and each slab's far face, which DFT holds as they are. r²SCAN+rVV10 in our DFT code (PAW, 480 eV, dipole correction) relaxed up to 6 Å on each side of the interface, and the same atoms of each slab alone, for up to three pairs of endings. The values are those of the pair with the highest work of separation less the cost of its two cuts, which is the potential's less what the bare slabs gain in DFT. Band edges are those of the unstrained bulk crystals in HSE06, plus any spin–orbit shift from r²SCAN in VASP, lined up by the atoms' potentials in each slab's middle, and followed to the interface along any field there.", "check_against_measurements": {"summary": "The valence offsets were compared with published measurements on 103 pairs, whatever face was measured, and the conduction offsets on 40, many of them derived from measured gaps. They were 0.91 and 0.93 eV off (root mean square). Half of the valence offsets were within 0.38 eV, but 19 missed by over 1 eV, and the worst by 3.9 eV. Sorted afterwards, those with a face that is said to be made neutral by a partly filled plane, or with a warning of a field, did no better than predicting no change, and those with a gap of over 6 eV were about 1.2 eV off. The work and the dipole are unchecked. About a fifth of the library was added after this comparison: most of its magnets, ordered alloys and semimetals, every crystal of over 24 atoms, and those with Pr, Nd or a noble gas.", "properties": {"valence offset": {"bar": "missed, with a mean error in a change of 0.92 eV, against a bar of 0.35 and 1.76 for predicting no change", "least_change_taken_as_resolved": "0.95 eV"}, "conduction offset": {"bar": "missed, with a mean error in a change of 0.70 eV, against a bar of 0.35 and 1.42 for predicting no change", "least_change_taken_as_resolved": "0.95 eV"}}}, "known_limit": "Our DFT code often warns that a k-mesh, which is shifted off Γ, lacks the crystal's symmetry. For 107 bulk crystals with that warning, the HSE06 gaps were within 0.1 eV of VASP's. Its effect on the slabs is untested.", "warnings": ["Nothing tests how far the two crystals would react in time, or whether this interface could be grown. Other faces, endings or oxygen contents can give very different values."], "caution": "Some of these results are doubtful; see the notes after them.", "substrate": {"formula": "Ga2O3", "space_group": "R-3c", "lattice_lengths_A": [4.985, 4.985, 13.421], "face": "(01-12)", "cells_in_the_ending": 1, "outer_planes_before_relaxing": "O₂, Ga₂ at 0.3 Å, O₂ at 1.1 Å, Ga₂ at 1.9 Å", "on_the_relaxed_bare_face": "each element's outermost atom lies at a depth of 0.0 Å for O and 0.4 Å for Ga", "hse06_gap_eV": 4.63, "r2scan_rvv10_gap_without_spin_orbit_coupling_eV": 3.53, "spin_orbit_coupling_included": true, "bare_ionisation_energy_eV": 8.14, "bare_electron_affinity_eV": 3.51}, "film": {"formula": "GaP", "space_group": "F-43m", "lattice_lengths_A": [5.434, 5.434, 5.434], "face": "(110)", "cells_in_the_ending": 1, "outer_planes_before_relaxing": "GaP, GaP at 1.9 Å", "on_the_relaxed_bare_face": "each element's outermost atom lies at a depth of 0.0 Å for P and 0.6 Å for Ga", "note": "The lattice lengths are the unstrained crystal's, and the bare levels the strained film's.", "hse06_gap_eV": 2.21, "r2scan_rvv10_gap_without_spin_orbit_coupling_eV": 1.79, "spin_orbit_coupling_included": true, "bare_ionisation_energy_eV": 5.67, "bare_electron_affinity_eV": 3.46}, "fit": "4 cells of GaP(110) on 3 of Ga₂O₃(01-12), with [001] along [01-1-1], in 79.6 Å² and 230 atoms; the film is strained by −2.1% and −2.7% in the plane and +1.4% along its normal", "values": {"valence_offset_eV": 3.2, "conduction_offset_eV": 0.78, "work_of_separation_J_per_m2": 0.87, "shortest_distance_across_A": 1.67, "interface_dipole_eV": 0.73, "alignment": "staggered (type II), with the lower conduction edge in Ga₂O₃ and the higher valence edge in GaP"}, "standard_errors": {}, "definitions": {"valence_offset_eV": "The film's valence edge less the substrate's.", "conduction_offset_eV": "The film's conduction edge less the substrate's.", "work_of_separation_J_per_m2": "The energy to part the interface into two relaxed slabs, with the film still strained.", "shortest_distance_across_A": "The shortest distance between an atom of the substrate and one of the film.", "interface_dipole_eV": "How far joining raises the film's levels against the substrate's, from where a common vacuum level puts them."}, "search": ["the learned potential PET-MAD, with D3's dispersion, relaxed 32 placings, and has a work of separation of 0.91 J/m² for this one", "Ga₂O₃ ends, before relaxing and in one cell of its face, in O₂, Ga₂ at 0.3 Å, O₂ at 1.1 Å, Ga₂ at 1.9 Å", "GaP ends, before relaxing and in one cell of its face, in GaP, GaP at 1.9 Å"], "other_endings": [], "bonding": "shortest distance across 1.67 Å (P–O, the film's atom first); contacts within 1.17 times their covalent radii and 0.7 Å of both atoms' shortest: P–O 1.3 per nm² at 1.67 Å, Ga–O 3.8 per nm² at 1.85–2.13 Å, P–Ga 3.8 per nm² at 2.32–2.59 Å, Ga–Ga 1.3 per nm² at 2.40 Å", "structure": {"cell_A": [[0.0, 5.32, 0.0], [-14.956, 0.0, 0.0], [0.0, 0.0, 50.4]], "symbols": "O O Ga Ga O O Ga Ga O O O O Ga Ga O O Ga Ga O O O O Ga Ga O O Ga Ga O O O O Ga Ga O O Ga Ga O O O O Ga Ga O O Ga Ga O O O O Ga Ga O O Ga Ga O O O O Ga Ga O O Ga Ga O O O O Ga Ga O O Ga Ga O O O O Ga Ga O O Ga Ga O O O O Ga Ga O O Ga Ga O O O O Ga Ga O O Ga Ga O O O O Ga Ga O O Ga Ga O O O O Ga Ga O O Ga Ga O O O O Ga Ga O O Ga Ga O O O O Ga Ga O O Ga Ga O O Ga P Ga P Ga P Ga P Ga P Ga P Ga P Ga P Ga P Ga P Ga P Ga P Ga P Ga P Ga P Ga P Ga P Ga P Ga P Ga P Ga P Ga P Ga P Ga P Ga P Ga P Ga P Ga P Ga P Ga P Ga P Ga P Ga P Ga P Ga P Ga P Ga P Ga P Ga P Ga P", "substrate_atoms": 150, "positions_from_the_learned_potential_A": [[-9.24, 3.52, 6.97], [-8.21, 0.87, 6.97], [-7.65, 2.64, 7.39], [-4.81, 5.3, 7.39], [-5.94, 1.43, 7.96], [-6.52, 4.09, 7.95], [-5.03, 2.93, 8.77], [-7.43, 0.27, 8.77], [-8.26, 2.19, 9.2], [-9.19, 4.85, 9.2], [-6.71, 0.43, 10.55], [-5.75, 3.09, 10.55], [-4.98, 4.99, 10.92], [-7.48, 2.33, 10.92], [-8.46, 3.79, 11.68], [-8.99, 1.13, 11.68], [-7.48, 5.26, 12.44], [-4.99, 2.6, 12.44], [-5.74, 4.5, 12.78], [-6.72, 1.84, 12.78], [-9.21, 2.76, 14.21], [-8.23, 0.1, 14.21], [-7.48, 2.0, 14.55], [-4.99, 4.66, 14.55], [-5.97, 0.81, 15.31], [-6.5, 3.47, 15.31], [-4.99, 2.28, 16.08], [-7.48, 4.94, 16.08], [-8.23, 1.52, 16.41], [-9.21, 4.18, 16.41], [-6.72, 5.1, 17.84], [-5.74, 2.44, 17.84], [-4.99, 4.33, 18.18], [-7.48, 1.67, 18.18], [-8.46, 3.13, 19.0], [-9.0, 0.46, 19.0], [-7.51, 4.63, 19.77], [-5.04, 1.94, 19.67], [-5.79, 3.85, 20.08], [-6.79, 1.18, 20.1], [-9.29, 2.11, 21.64], [-8.31, 4.73, 21.64], [-7.57, 1.34, 21.91], [-4.96, 4.13, 21.76], [-6.02, 0.21, 22.58], [-6.58, 2.77, 22.67], [-4.95, 1.78, 23.15], [-7.36, 4.31, 23.47], [-8.18, 0.83, 23.92], [-9.01, 3.55, 24.36], [-4.25, 3.52, 6.97], [-3.22, 0.87, 6.97], [-2.67, 2.64, 7.39], [-14.78, 5.3, 7.39], [-0.96, 1.43, 7.96], [-1.53, 4.09, 7.95], [-0.04, 2.93, 8.77], [-2.45, 0.27, 8.77], [-3.27, 2.19, 9.2], [-4.2, 4.85, 9.2], [-1.72, 0.43, 10.55], [-0.77, 3.09, 10.55], [-14.95, 4.99, 10.92], [-2.49, 2.33, 10.92], [-3.47, 3.79, 11.68], [-4.01, 1.13, 11.68], [-2.49, 5.26, 12.44], [-0.0, 2.6, 12.44], [-0.76, 4.5, 12.78], [-1.74, 1.84, 12.78], [-4.23, 2.76, 14.21], [-3.25, 0.1, 14.21], [-2.49, 2.0, 14.55], [-0.0, 4.66, 14.55], [-0.98, 0.81, 15.31], [-1.51, 3.47, 15.31], [-0.0, 2.28, 16.08], [-2.49, 4.94, 16.08], [-3.25, 1.52, 16.41], [-4.23, 4.18, 16.41], [-1.74, 5.1, 17.84], [-0.76, 2.44, 17.84], [-0.0, 4.33, 18.18], [-2.49, 1.67, 18.18], [-3.49, 3.14, 18.94], [-4.03, 0.48, 18.93], [-2.5, 4.6, 19.65], [-14.93, 1.97, 19.7], [-0.74, 3.88, 20.07], [-1.7, 1.2, 19.98], [-4.25, 2.06, 21.37], [-3.26, 4.84, 21.39], [-2.54, 1.35, 21.67], [-0.02, 4.34, 21.74], [-1.18, 0.26, 22.58], [-1.65, 2.8, 22.49], [-0.11, 1.9, 23.12], [-2.53, 4.25, 23.36], [-3.53, 0.87, 23.89], [-4.26, 3.53, 23.44], [-14.22, 3.52, 6.97], [-13.19, 0.87, 6.97], [-12.64, 2.64, 7.39], [-9.79, 5.3, 7.39], [-10.93, 1.43, 7.96], [-11.5, 4.09, 7.95], [-10.01, 2.93, 8.77], [-12.42, 0.27, 8.77], [-13.24, 2.19, 9.2], [-14.17, 4.85, 9.2], [-11.7, 0.43, 10.55], [-10.74, 3.09, 10.55], [-9.97, 4.99, 10.92], [-12.47, 2.33, 10.92], [-13.44, 3.79, 11.68], [-13.98, 1.13, 11.68], [-12.46, 5.26, 12.44], [-9.97, 2.6, 12.44], [-10.73, 4.5, 12.78], [-11.71, 1.84, 12.78], [-14.2, 2.76, 14.21], [-13.22, 0.1, 14.21], [-12.46, 2.0, 14.55], [-9.97, 4.66, 14.55], [-10.95, 0.81, 15.31], [-11.48, 3.47, 15.31], [-9.97, 2.28, 16.08], [-12.46, 4.94, 16.08], [-13.22, 1.52, 16.41], [-14.2, 4.18, 16.41], [-11.71, 5.1, 17.84], [-10.73, 2.44, 17.84], [-9.97, 4.33, 18.18], [-12.46, 1.67, 18.18], [-13.44, 3.13, 18.95], [-13.96, 0.47, 18.94], [-12.46, 4.6, 19.66], [-9.94, 1.96, 19.73], [-10.75, 3.81, 20.09], [-11.64, 1.16, 20.05], [-14.13, 1.94, 21.43], [-13.16, 4.77, 21.45], [-12.4, 1.23, 21.75], [-10.05, 3.93, 21.83], [-11.07, 5.26, 22.77], [-11.51, 2.62, 22.74], [-10.12, 1.43, 23.78], [-12.58, 4.0, 23.49], [-13.95, 1.08, 24.23], [-14.4, 3.67, 23.38], [-1.81, 2.7, 42.81], [-14.9, 1.54, 43.43], [-14.9, 0.42, 41.34], [-1.81, 4.38, 41.22], [-1.81, 3.06, 39.28], [-14.9, 1.69, 39.33], [-14.9, 0.42, 37.36], [-1.81, 4.38, 37.36], [-1.81, 3.08, 35.41], [-14.9, 1.72, 35.41], [-14.9, 0.42, 33.46], [-1.81, 4.38, 33.46], [-1.81, 3.08, 31.52], [-14.9, 1.72, 31.52], [-14.92, 0.42, 29.54], [-1.82, 4.36, 29.51], [-1.79, 3.03, 27.51], [-14.87, 1.67, 27.58], [-14.68, 0.22, 25.68], [-1.78, 4.4, 25.62], [-5.55, 2.7, 42.81], [-3.68, 1.54, 43.43], [-3.68, 0.42, 41.34], [-5.55, 4.38, 41.22], [-5.55, 3.06, 39.28], [-3.68, 1.69, 39.33], [-3.68, 0.42, 37.36], [-5.55, 4.38, 37.36], [-5.55, 3.08, 35.41], [-3.68, 1.72, 35.41], [-3.68, 0.42, 33.46], [-5.55, 4.38, 33.46], [-5.55, 3.08, 31.52], [-3.68, 1.72, 31.52], [-3.67, 0.47, 29.51], [-5.52, 4.39, 29.56], [-5.61, 3.2, 27.53], [-3.75, 1.79, 27.54], [-3.75, 0.33, 25.69], [-5.79, 4.45, 25.56], [-9.29, 2.7, 42.81], [-7.42, 1.54, 43.43], [-7.42, 0.42, 41.34], [-9.29, 4.38, 41.22], [-9.29, 3.06, 39.28], [-7.42, 1.69, 39.33], [-7.42, 0.42, 37.36], [-9.29, 4.38, 37.36], [-9.29, 3.08, 35.41], [-7.42, 1.72, 35.41], [-7.42, 0.42, 33.46], [-9.29, 4.38, 33.46], [-9.29, 3.08, 31.52], [-7.42, 1.72, 31.52], [-7.38, 0.42, 29.59], [-9.26, 4.4, 29.62], [-9.31, 3.05, 27.74], [-7.43, 1.8, 27.71], [-7.59, 0.51, 25.84], [-9.32, 4.29, 25.8], [-13.03, 2.7, 42.81], [-11.16, 1.54, 43.43], [-11.16, 0.42, 41.34], [-13.03, 4.38, 41.22], [-13.03, 3.06, 39.28], [-11.16, 1.69, 39.33], [-11.16, 0.42, 37.36], [-13.03, 4.38, 37.36], [-13.03, 3.08, 35.41], [-11.16, 1.72, 35.41], [-11.16, 0.42, 33.46], [-13.03, 4.38, 33.46], [-13.03, 3.08, 31.52], [-11.16, 1.72, 31.52], [-11.18, 0.34, 29.67], [-13.06, 4.35, 29.58], [-12.96, 2.98, 27.68], [-11.1, 1.66, 27.82], [-11.08, 0.57, 25.81], [-12.74, 4.31, 25.81]], "relaxed_positions_A": [[-9.24, 3.52, 6.97], [-8.21, 0.87, 6.97], [-7.65, 2.64, 7.39], [-4.81, 5.3, 7.39], [-5.94, 1.43, 7.96], [-6.52, 4.09, 7.95], [-5.03, 2.93, 8.77], [-7.43, 0.27, 8.77], [-8.26, 2.19, 9.2], [-9.19, 4.85, 9.2], [-6.71, 0.43, 10.55], [-5.75, 3.09, 10.55], [-4.98, 4.99, 10.92], [-7.48, 2.33, 10.92], [-8.46, 3.79, 11.68], [-8.99, 1.13, 11.68], [-7.48, 5.26, 12.44], [-4.99, 2.6, 12.44], [-5.74, 4.5, 12.78], [-6.72, 1.84, 12.78], [-9.21, 2.76, 14.21], [-8.23, 0.1, 14.21], [-7.48, 2.0, 14.55], [-4.99, 4.66, 14.55], [-5.97, 0.81, 15.31], [-6.5, 3.47, 15.31], [-4.99, 2.28, 16.08], [-7.48, 4.94, 16.08], [-8.23, 1.52, 16.41], [-9.21, 4.18, 16.41], [-6.72, 5.1, 17.84], [-5.74, 2.44, 17.84], [-4.99, 4.33, 18.18], [-7.48, 1.67, 18.18], [-8.46, 3.14, 18.97], [-9.0, 0.47, 18.97], [-7.51, 4.63, 19.79], [-5.05, 1.93, 19.67], [-5.78, 3.86, 20.07], [-6.79, 1.18, 20.09], [-9.28, 2.13, 21.59], [-8.32, 4.74, 21.6], [-7.59, 1.32, 21.95], [-4.96, 4.13, 21.77], [-6.01, 0.2, 22.57], [-6.57, 2.78, 22.64], [-4.96, 1.77, 23.14], [-7.33, 4.3, 23.51], [-8.2, 0.83, 23.88], [-8.99, 3.54, 24.34], [-4.25, 3.52, 6.97], [-3.22, 0.87, 6.97], [-2.67, 2.64, 7.39], [-14.78, 5.3, 7.39], [-0.96, 1.43, 7.96], [-1.53, 4.09, 7.95], [-0.04, 2.93, 8.77], [-2.45, 0.27, 8.77], [-3.27, 2.19, 9.2], [-4.2, 4.85, 9.2], [-1.72, 0.43, 10.55], [-0.77, 3.09, 10.55], [-14.95, 4.99, 10.92], [-2.49, 2.33, 10.92], [-3.47, 3.79, 11.68], [-4.01, 1.13, 11.68], [-2.49, 5.26, 12.44], [0.0, 2.6, 12.44], [-0.76, 4.5, 12.78], [-1.74, 1.84, 12.78], [-4.23, 2.76, 14.21], [-3.25, 0.1, 14.21], [-2.49, 2.0, 14.55], [0.0, 4.66, 14.55], [-0.98, 0.81, 15.31], [-1.51, 3.47, 15.31], [0.0, 2.28, 16.08], [-2.49, 4.94, 16.08], [-3.25, 1.52, 16.41], [-4.23, 4.18, 16.41], [-1.74, 5.1, 17.84], [-0.76, 2.44, 17.84], [0.0, 4.33, 18.18], [-2.49, 1.67, 18.18], [-3.48, 3.15, 18.92], [-4.03, 0.49, 18.9], [-2.5, 4.6, 19.66], [-14.93, 1.96, 19.71], [-0.73, 3.88, 20.05], [-1.71, 1.21, 19.98], [-4.25, 2.06, 21.35], [-3.26, 4.83, 21.37], [-2.53, 1.33, 21.69], [-0.01, 4.33, 21.75], [-1.16, 0.25, 22.57], [-1.64, 2.8, 22.48], [-0.1, 1.9, 23.11], [-2.52, 4.23, 23.39], [-3.51, 0.87, 23.85], [-4.24, 3.52, 23.42], [-14.22, 3.52, 6.97], [-13.19, 0.87, 6.97], [-12.64, 2.64, 7.39], [-9.79, 5.3, 7.39], [-10.93, 1.43, 7.96], [-11.5, 4.09, 7.95], [-10.01, 2.93, 8.77], [-12.42, 0.27, 8.77], [-13.24, 2.19, 9.2], [-14.17, 4.85, 9.2], [-11.7, 0.43, 10.55], [-10.74, 3.09, 10.55], [-9.97, 4.99, 10.92], [-12.47, 2.33, 10.92], [-13.44, 3.79, 11.68], [-13.98, 1.13, 11.68], [-12.46, 5.26, 12.44], [-9.97, 2.6, 12.44], [-10.73, 4.5, 12.78], [-11.71, 1.84, 12.78], [-14.2, 2.76, 14.21], [-13.22, 0.1, 14.21], [-12.46, 2.0, 14.55], [-9.97, 4.66, 14.55], [-10.95, 0.81, 15.31], [-11.48, 3.47, 15.31], [-9.97, 2.28, 16.08], [-12.46, 4.94, 16.08], [-13.22, 1.52, 16.41], [-14.2, 4.18, 16.41], [-11.71, 5.1, 17.84], [-10.73, 2.44, 17.84], [-9.97, 4.33, 18.18], [-12.46, 1.67, 18.18], [-13.44, 3.13, 18.93], [-13.96, 0.48, 18.91], [-12.46, 4.6, 19.66], [-9.93, 1.96, 19.74], [-10.75, 3.82, 20.07], [-11.64, 1.17, 20.04], [-14.12, 1.95, 21.42], [-13.17, 4.78, 21.41], [-12.39, 1.22, 21.76], [-10.05, 3.93, 21.83], [-11.07, 5.27, 22.77], [-11.5, 2.63, 22.74], [-10.12, 1.43, 23.81], [-12.56, 3.96, 23.58], [-13.93, 1.1, 24.23], [-14.37, 3.67, 23.38], [-1.81, 2.71, 42.85], [-14.89, 1.55, 43.48], [-14.89, 0.43, 41.38], [-1.8, 4.38, 41.27], [-1.8, 3.07, 39.32], [-14.89, 1.7, 39.37], [-14.89, 0.43, 37.41], [-1.8, 4.39, 37.4], [-1.8, 3.09, 35.46], [-14.89, 1.73, 35.46], [-14.89, 0.43, 33.51], [-1.8, 4.39, 33.51], [-1.8, 3.09, 31.56], [-14.89, 1.73, 31.56], [-14.91, 0.43, 29.58], [-1.82, 4.37, 29.54], [-1.78, 3.05, 27.55], [-14.86, 1.68, 27.6], [-14.66, 0.25, 25.7], [-1.75, 4.41, 25.63], [-5.55, 2.71, 42.85], [-3.68, 1.55, 43.48], [-3.67, 0.43, 41.38], [-5.54, 4.38, 41.27], [-5.54, 3.07, 39.32], [-3.67, 1.7, 39.37], [-3.67, 0.43, 37.41], [-5.54, 4.39, 37.4], [-5.54, 3.09, 35.46], [-3.67, 1.73, 35.46], [-3.67, 0.43, 33.51], [-5.54, 4.39, 33.51], [-5.54, 3.09, 31.56], [-3.67, 1.73, 31.56], [-3.66, 0.48, 29.54], [-5.52, 4.4, 29.6], [-5.6, 3.23, 27.56], [-3.74, 1.8, 27.54], [-3.72, 0.36, 25.68], [-5.77, 4.46, 25.57], [-9.28, 2.71, 42.85], [-7.42, 1.55, 43.48], [-7.41, 0.43, 41.38], [-9.28, 4.38, 41.27], [-9.28, 3.07, 39.32], [-7.41, 1.7, 39.37], [-7.41, 0.43, 37.41], [-9.28, 4.39, 37.4], [-9.28, 3.09, 35.46], [-7.41, 1.73, 35.46], [-7.41, 0.43, 33.51], [-9.28, 4.39, 33.51], [-9.28, 3.09, 31.56], [-7.41, 1.73, 31.56], [-7.38, 0.43, 29.63], [-9.25, 4.41, 29.65], [-9.3, 3.07, 27.78], [-7.41, 1.81, 27.74], [-7.59, 0.49, 25.9], [-9.31, 4.29, 25.8], [-13.02, 2.71, 42.85], [-11.15, 1.55, 43.48], [-11.15, 0.43, 41.38], [-13.02, 4.38, 41.27], [-13.02, 3.07, 39.32], [-11.15, 1.7, 39.37], [-11.15, 0.43, 37.41], [-13.02, 4.39, 37.4], [-13.02, 3.09, 35.46], [-11.15, 1.73, 35.46], [-11.15, 0.43, 33.51], [-13.02, 4.39, 33.51], [-13.02, 3.09, 31.56], [-11.15, 1.73, 31.56], [-11.17, 0.35, 29.71], [-13.05, 4.36, 29.62], [-12.95, 2.98, 27.73], [-11.08, 1.66, 27.85], [-11.05, 0.56, 25.85], [-12.74, 4.32, 25.86]], "largest_force_eV_per_A": 0.029}, "notes_on_the_results": {"warnings": ["The crystals have begun to react or mix, and the values include that. These atoms have lost at least half of their shortest bonds to their own crystal, and are bonded to the other: 1 O of Ga₂O₃ (from Ga to Ga)."]}, "run_times": ["structure search with the learned potential PET-MAD and D3 (230 atoms): 697 s on 16 vCPUs (AMD EPYC).", "r²SCAN+rVV10 potentials and edges of a bulk crystal in our DFT code, 2 runs (2 to 10 atoms): 3 to 5 s each on 16 vCPUs (AMD EPYC).", "HSE06 band edges of a bulk crystal in our DFT code, 2 runs (2 to 10 atoms): 7 to 8 s each on 16 vCPUs (AMD EPYC, Intel Xeon).", "r²SCAN+rVV10 relaxation of a slab in our DFT code, 3 runs (80 to 230 atoms): 91 to 1,185 s each on 16 vCPUs (AMD EPYC).", "r²SCAN+rVV10 single point of a slab in our DFT code, 3 runs (80 to 230 atoms): 34 to 310 s each on 16 vCPUs (AMD EPYC, Intel Xeon)."]}